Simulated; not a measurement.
{"material": "R-3m RbLaSe₂(0001) on P4/nmm SnO(001)", "family": "junctions of semiconductors and insulators", "design": {"substrate": "SnO", "film": "RbLaSe2", "fit": 1}, "method": "One abrupt interface between two stoichiometric slabs in vacuum, at 0 K, with the film strained to the substrate. Indices are on the axes of each space group's standard setting. Each crystal was relaxed beforehand in r²SCAN+rVV10 in VASP. The learned potential PET-MAD ranked its faces and endings, and with D3 chose the arrangement, and but for magnetic metals and some other magnets set the film's thinning and inner displacements and each slab's far face, which DFT holds as they are. r²SCAN+rVV10 in our DFT code (PAW, 480 eV, dipole correction) relaxed up to 6 Å on each side of the interface, and the same atoms of each slab alone, for up to three pairs of endings. The values are those of the pair with the highest work of separation less the cost of its two cuts, which is the potential's less what the bare slabs gain in DFT. Band edges are those of the unstrained bulk crystals in HSE06, plus any spin–orbit shift from r²SCAN in VASP, lined up by the atoms' potentials in each slab's middle, and followed to the interface along any field there.", "check_against_measurements": {"summary": "The valence offsets were compared with published measurements on 103 pairs, whatever face was measured, and the conduction offsets on 40, many of them derived from measured gaps. They were 0.91 and 0.93 eV off (root mean square). Half of the valence offsets were within 0.38 eV, but 19 missed by over 1 eV, and the worst by 3.9 eV. Sorted afterwards, those with a face that is said to be made neutral by a partly filled plane, or with a warning of a field, did no better than predicting no change, and those with a gap of over 6 eV were about 1.2 eV off. The work and the dipole are unchecked. About a fifth of the library was added after this comparison: most of its magnets, ordered alloys and semimetals, every crystal of over 24 atoms, and those with Pr, Nd or a noble gas.", "properties": {"valence offset": {"bar": "missed, with a mean error in a change of 0.92 eV, against a bar of 0.35 and 1.76 for predicting no change", "least_change_taken_as_resolved": "0.95 eV"}, "conduction offset": {"bar": "missed, with a mean error in a change of 0.70 eV, against a bar of 0.35 and 1.42 for predicting no change", "least_change_taken_as_resolved": "0.95 eV"}}}, "known_limit": "Our DFT code often warns that a k-mesh, which is shifted off Γ, lacks the crystal's symmetry. For 107 bulk crystals with that warning, the HSE06 gaps were within 0.1 eV of VASP's. Its effect on the slabs is untested.", "warnings": ["Nothing tests how far the two crystals would react in time, or whether this interface could be grown. Other faces, endings or oxygen contents can give very different values."], "caution": "Some of these results are doubtful; see the notes after them.", "substrate": {"formula": "SnO", "space_group": "P4/nmm", "lattice_lengths_A": [3.797, 3.797, 4.771], "face": "(001)", "cells_in_the_ending": 1, "outer_planes_before_relaxing": "Sn, O₂ at 1.2 Å, Sn at 2.3 Å", "on_the_relaxed_bare_face": "each element's outermost atom lies at a depth of 0.0 Å for Sn and 1.2 Å for O", "hse06_gap_eV": 0.24, "r2scan_rvv10_gap_without_spin_orbit_coupling_eV": -0.01, "spin_orbit_coupling_included": true, "bare_ionisation_energy_eV": 4.37, "bare_electron_affinity_eV": 4.13}, "film": {"formula": "RbLaSe2", "space_group": "R-3m", "lattice_lengths_A": [4.443, 4.443, 23.658], "face": "(0001)", "cells_in_the_ending": 2, "outer_planes_before_relaxing": "Rb, Se₂ at 2.3 Å", "on_the_relaxed_bare_face": "each element's outermost atom lies at a depth of 0.0 Å for Rb, 2.0 Å for Se and 3.6 Å for La", "note": "The lattice lengths are the unstrained crystal's, and the bare levels the strained film's.", "hse06_gap_eV": 2.87, "r2scan_rvv10_gap_without_spin_orbit_coupling_eV": 2.58, "spin_orbit_coupling_included": true, "bare_ionisation_energy_eV": 2.48, "bare_electron_affinity_eV": -0.39}, "fit": "6 cells of RbLaSe₂(0001) on 7 of SnO(001), with [1-210] along [120], in 100.9 Å² and 212 atoms; the film is strained by +3.4% and −4.9% in the plane and +0.8% along its normal", "values": {"valence_offset_eV": 0.31, "conduction_offset_eV": 2.94, "work_of_separation_J_per_m2": 0.16, "shortest_distance_across_A": 3.92, "interface_dipole_eV": -1.58, "alignment": "a broken gap (type III), with the lower conduction edge in SnO and the higher valence edge in RbLaSe₂"}, "standard_errors": {"valence_offset_eV": 0.2, "conduction_offset_eV": 0.2, "interface_dipole_eV": 0.2}, "definitions": {"valence_offset_eV": "The film's valence edge less the substrate's.", "conduction_offset_eV": "The film's conduction edge less the substrate's.", "work_of_separation_J_per_m2": "The energy to part the interface into two relaxed slabs, with the film still strained.", "shortest_distance_across_A": "The shortest distance between an atom of the substrate and one of the film.", "interface_dipole_eV": "How far joining raises the film's levels against the substrate's, from where a common vacuum level puts them.", "standard_errors": "Rough allowances for tied endings, a field in a slab, charge in r²SCAN's bands or a semimetal's gap on the k-mesh. They aren't statistical, and leave out the method's own error."}, "search": ["the learned potential PET-MAD, with D3's dispersion, relaxed 32 placings, and has a work of separation of 0.32 J/m² for this one", "SnO ends, before relaxing and in one cell of its face, in Sn, O₂ at 1.2 Å, Sn at 2.3 Å", "RbLaSe₂(0001) is made neutral by a partly filled outer plane, and ends, before relaxing and in 2 cells of its face, in Rb, Se₂ at 2.3 Å"], "other_endings": [], "bonding": "shortest distance across 3.92 Å (Rb–Sn, the film's atom first); contacts within 1.17 times their covalent radii and 0.7 Å of both atoms' shortest: Rb–Sn 5.0 per nm² at 3.92–4.18 Å", "structure": {"cell_A": [[3.797, 7.594, 0.0], [-11.392, 3.797, 0.0], [0.0, 0.0, 61.44]], "symbols": "Sn O O Sn Sn O O Sn Sn O O Sn Sn O O Sn Sn O O Sn Sn O O Sn Sn O O Sn Sn O O Sn Sn O O Sn Sn O O Sn Sn O O Sn Sn O O Sn Sn O O Sn Sn O O Sn Sn O O Sn Sn O O Sn Sn O O Sn Sn O O Sn Sn O O Sn Sn O O Sn Sn O O Sn Sn O O Sn Sn O O Sn Sn O O Sn Sn O O Sn Sn O O Sn Sn O O Sn Sn O O Sn Sn O O Sn Sn O O Sn Sn O O Sn Sn O O Sn Sn O O Sn Sn O O Sn Sn O O Sn Rb Se Se La La Se Se Rb Rb Se Se La La Se Se Rb Rb Se Se La La Se Se Rb Rb Se Se La La Se Se Rb Rb Se Se La La Se Se Rb Rb Se Se La La Se Se Rb Rb Se Se La La Se Se Rb Rb Se Se La La Se Se Rb Rb Se Se La La Se Se Rb", "substrate_atoms": 140, "positions_from_the_learned_potential_A": [[-7.6, 5.7, 6.66], [-7.6, 3.8, 7.82], [-5.7, 5.7, 7.82], [-5.7, 3.8, 8.97], [-7.59, 5.7, 11.56], [-7.59, 3.8, 12.71], [-5.7, 5.7, 12.71], [-5.7, 3.8, 13.86], [-7.59, 5.7, 16.33], [-7.59, 3.8, 17.48], [-5.7, 5.7, 17.48], [-5.7, 3.8, 18.63], [-7.59, 5.7, 21.1], [-7.59, 3.8, 22.25], [-5.7, 5.7, 22.25], [-5.7, 3.8, 23.41], [-7.58, 5.7, 25.94], [-7.58, 3.81, 27.12], [-5.69, 5.7, 27.12], [-5.69, 3.81, 28.28], [-7.6, 9.5, 6.66], [-7.6, 7.6, 7.82], [-5.7, 9.5, 7.82], [-5.7, 7.6, 8.97], [-7.59, 9.49, 11.56], [-7.59, 7.59, 12.71], [-5.7, 9.49, 12.71], [-5.7, 7.59, 13.86], [-7.59, 9.49, 16.33], [-7.59, 7.59, 17.48], [-5.7, 9.49, 17.48], [-5.7, 7.59, 18.63], [-7.59, 9.49, 21.1], [-7.59, 7.59, 22.25], [-5.7, 9.49, 22.25], [-5.7, 7.59, 23.41], [-7.61, 9.48, 25.94], [-7.59, 7.59, 27.15], [-5.69, 9.49, 27.1], [-5.68, 7.59, 28.24], [-3.8, 5.7, 6.66], [-3.8, 3.8, 7.82], [-1.9, 5.7, 7.82], [-1.9, 3.8, 8.97], [-3.8, 5.7, 11.56], [-3.8, 3.8, 12.71], [-1.9, 5.7, 12.71], [-1.9, 3.8, 13.86], [-3.8, 5.7, 16.33], [-3.8, 3.8, 17.48], [-1.9, 5.7, 17.48], [-1.9, 3.8, 18.63], [-3.8, 5.7, 21.1], [-3.8, 3.8, 22.25], [-1.9, 5.7, 22.25], [-1.9, 3.8, 23.41], [-3.8, 5.69, 25.92], [-3.8, 3.8, 27.11], [-1.89, 5.7, 27.1], [-1.89, 3.8, 28.21], [-3.8, 9.5, 6.66], [-3.8, 7.6, 7.82], [-5.7, 1.9, 7.82], [-1.9, 7.6, 8.97], [-3.8, 9.49, 11.56], [-3.8, 7.59, 12.71], [-5.7, 1.9, 12.71], [-1.9, 7.59, 13.86], [-3.8, 9.49, 16.33], [-3.8, 7.59, 17.48], [-5.7, 1.9, 17.48], [-1.9, 7.59, 18.63], [-3.8, 9.49, 21.1], [-3.8, 7.59, 22.25], [-5.7, 1.9, 22.25], [-1.9, 7.59, 23.41], [-3.78, 9.5, 25.93], [-3.79, 7.6, 27.09], [-1.9, 9.49, 27.14], [-1.91, 7.6, 28.25], [-0.0, 1.9, 6.66], [-0.01, 0.0, 7.82], [-9.5, 5.7, 7.82], [-9.5, 3.8, 8.97], [0.0, 1.9, 11.56], [0.0, 0.0, 12.71], [-9.49, 5.7, 12.71], [-9.49, 3.8, 13.86], [0.0, 1.9, 16.33], [0.0, 0.0, 17.48], [-9.49, 5.7, 17.48], [-9.49, 3.8, 18.63], [0.0, 1.9, 21.1], [0.0, 0.0, 22.25], [-9.49, 5.7, 22.25], [-9.49, 3.8, 23.41], [0.0, 1.9, 25.9], [3.79, 7.6, 27.09], [-9.49, 5.69, 27.1], [-9.5, 3.81, 28.21], [-0.0, 5.7, 6.66], [-0.01, 3.8, 7.82], [1.89, 5.7, 7.82], [1.89, 3.8, 8.97], [0.0, 5.7, 11.56], [0.0, 3.8, 12.71], [1.9, 5.7, 12.71], [1.9, 3.8, 13.86], [0.0, 5.7, 16.33], [0.0, 3.8, 17.48], [1.9, 5.7, 17.48], [1.9, 3.8, 18.63], [0.0, 5.7, 21.1], [0.0, 3.8, 22.25], [1.9, 5.7, 22.25], [1.9, 3.8, 23.41], [0.02, 5.7, 25.95], [0.01, 3.8, 27.1], [1.9, 5.69, 27.16], [-9.5, 7.58, 28.28], [-3.8, 1.9, 6.66], [-0.01, 7.6, 7.82], [-1.9, 1.9, 7.82], [1.89, 7.6, 8.97], [-3.8, 1.9, 11.56], [0.0, 7.59, 12.71], [-1.9, 1.9, 12.71], [1.9, 7.59, 13.86], [-3.8, 1.9, 16.33], [0.0, 7.59, 17.48], [-1.9, 1.9, 17.48], [1.9, 7.59, 18.63], [-3.8, 1.9, 21.1], [0.0, 7.59, 22.25], [-1.9, 1.9, 22.25], [1.9, 7.59, 23.41], [-3.8, 1.89, 25.94], [0.01, 7.59, 27.15], [-1.89, 1.9, 27.1], [1.92, 7.61, 28.27], [-5.74, 9.65, 54.78], [-7.36, 3.33, 52.74], [3.4, 7.11, 52.77], [-7.76, 8.37, 51.14], [-9.62, 4.6, 51.13], [-5.58, 9.64, 49.51], [1.38, 5.85, 49.51], [3.47, 7.11, 47.17], [-7.29, 3.32, 47.17], [-9.64, 4.58, 44.83], [-7.74, 8.38, 44.83], [1.36, 5.85, 43.19], [-5.6, 9.64, 43.19], [3.49, 7.11, 41.56], [-7.27, 3.31, 41.56], [-7.71, 8.38, 39.21], [-9.61, 4.58, 39.21], [-5.51, 9.65, 36.98], [1.43, 5.84, 36.96], [-7.15, 3.32, 35.29], [-7.81, 10.91, 35.31], [-7.52, 8.38, 33.76], [-9.44, 4.57, 33.72], [-5.31, 9.6, 31.6], [-0.68, 2.06, 54.78], [1.5, 3.33, 52.74], [-2.93, 3.32, 52.77], [1.1, 8.37, 51.14], [-0.76, 4.6, 51.13], [-0.52, 2.05, 49.51], [-4.95, 2.05, 49.51], [-2.86, 3.32, 47.17], [1.57, 3.32, 47.17], [-0.78, 4.58, 44.83], [1.12, 8.38, 44.83], [-4.97, 2.05, 43.19], [-0.54, 2.05, 43.19], [-2.84, 3.31, 41.56], [1.59, 3.31, 41.56], [1.15, 8.38, 39.21], [-0.75, 4.58, 39.21], [-0.44, 2.06, 36.97], [-4.9, 2.04, 36.96], [-9.68, 7.12, 35.27], [-2.75, 3.31, 35.31], [1.35, 8.38, 33.75], [-0.58, 4.57, 33.71], [-0.25, 2.02, 31.53], [-3.21, 5.86, 54.78], [-1.03, 7.12, 52.74], [-5.46, 7.11, 52.77], [-5.23, 4.57, 51.14], [-3.29, 8.39, 51.13], [-3.05, 5.85, 49.51], [-7.48, 5.85, 49.51], [-5.39, 7.11, 47.17], [-0.96, 7.11, 47.17], [-3.31, 8.38, 44.83], [-5.21, 4.58, 44.83], [-7.5, 5.85, 43.19], [-3.07, 5.85, 43.19], [-5.37, 7.11, 41.56], [-0.94, 7.11, 41.56], [-5.18, 4.58, 39.21], [-3.28, 8.38, 39.21], [-2.97, 5.86, 36.97], [-7.44, 5.84, 36.96], [-0.82, 7.12, 35.27], [-5.28, 7.1, 35.33], [-5.0, 4.58, 33.77], [-3.11, 8.36, 33.72], [-2.86, 5.79, 31.57]], "relaxed_positions_A": [[-7.6, 5.7, 6.66], [-7.6, 3.8, 7.82], [-5.7, 5.7, 7.82], [-5.7, 3.8, 8.97], [-7.59, 5.7, 11.56], [-7.59, 3.8, 12.71], [-5.7, 5.7, 12.71], [-5.7, 3.8, 13.86], [-7.59, 5.7, 16.33], [-7.59, 3.8, 17.48], [-5.7, 5.7, 17.48], [-5.7, 3.8, 18.63], [-7.59, 5.7, 21.1], [-7.59, 3.8, 22.25], [-5.7, 5.7, 22.25], [-5.7, 3.8, 23.41], [-7.59, 5.7, 25.91], [-7.59, 3.8, 27.07], [-5.69, 5.7, 27.07], [-5.69, 3.8, 28.24], [-7.6, 9.5, 6.66], [-7.6, 7.6, 7.82], [-5.7, 9.5, 7.82], [-5.7, 7.6, 8.97], [-7.59, 9.49, 11.56], [-7.59, 7.59, 12.71], [-5.7, 9.49, 12.71], [-5.7, 7.59, 13.86], [-7.59, 9.49, 16.33], [-7.59, 7.59, 17.48], [-5.7, 9.49, 17.48], [-5.7, 7.59, 18.63], [-7.59, 9.49, 21.1], [-7.59, 7.59, 22.25], [-5.7, 9.49, 22.25], [-5.7, 7.59, 23.41], [-7.6, 9.49, 25.9], [-7.59, 7.59, 27.09], [-5.69, 9.5, 27.05], [-5.68, 7.6, 28.2], [-3.8, 5.7, 6.66], [-3.8, 3.8, 7.82], [-1.9, 5.7, 7.82], [-1.9, 3.8, 8.97], [-3.8, 5.7, 11.56], [-3.8, 3.8, 12.71], [-1.9, 5.7, 12.71], [-1.9, 3.8, 13.86], [-3.8, 5.7, 16.33], [-3.8, 3.8, 17.48], [-1.9, 5.7, 17.48], [-1.9, 3.8, 18.63], [-3.8, 5.7, 21.1], [-3.8, 3.8, 22.25], [-1.9, 5.7, 22.25], [-1.9, 3.8, 23.41], [-3.8, 5.69, 25.89], [-3.79, 3.8, 27.07], [-1.9, 5.7, 27.05], [-1.89, 3.8, 28.18], [-3.8, 9.5, 6.66], [-3.8, 7.6, 7.82], [-5.7, 1.9, 7.82], [-1.9, 7.6, 8.97], [-3.8, 9.49, 11.56], [-3.8, 7.59, 12.71], [-5.7, 1.9, 12.71], [-1.9, 7.59, 13.86], [-3.8, 9.49, 16.33], [-3.8, 7.59, 17.48], [-5.7, 1.9, 17.48], [-1.9, 7.59, 18.63], [-3.8, 9.49, 21.1], [-3.8, 7.59, 22.25], [-5.7, 1.9, 22.25], [-1.9, 7.59, 23.41], [-3.79, 9.5, 25.89], [-3.79, 7.6, 27.04], [-1.9, 9.49, 27.08], [-1.9, 7.6, 28.2], [-0.0, 1.9, 6.66], [-0.01, 0.0, 7.82], [-9.5, 5.7, 7.82], [-9.5, 3.8, 8.97], [0.0, 1.9, 11.56], [0.0, 0.0, 12.71], [-9.49, 5.7, 12.71], [-9.49, 3.8, 13.86], [0.0, 1.9, 16.33], [0.0, 0.0, 17.48], [-9.49, 5.7, 17.48], [-9.49, 3.8, 18.63], [0.0, 1.9, 21.1], [0.0, 0.0, 22.25], [-9.49, 5.7, 22.25], [-9.49, 3.8, 23.41], [0.0, 1.9, 25.88], [3.8, 7.6, 27.04], [-9.5, 5.7, 27.05], [-9.5, 3.81, 28.18], [-0.0, 5.7, 6.66], [-0.01, 3.8, 7.82], [1.89, 5.7, 7.82], [1.89, 3.8, 8.97], [0.0, 5.7, 11.56], [0.0, 3.8, 12.71], [1.9, 5.7, 12.71], [1.9, 3.8, 13.86], [0.0, 5.7, 16.33], [0.0, 3.8, 17.48], [1.9, 5.7, 17.48], [1.9, 3.8, 18.63], [0.0, 5.7, 21.1], [0.0, 3.8, 22.25], [1.9, 5.7, 22.25], [1.9, 3.8, 23.41], [0.01, 5.7, 25.9], [0.0, 3.8, 27.05], [1.9, 5.7, 27.09], [-9.5, 7.59, 28.23], [-3.8, 1.9, 6.66], [-0.01, 7.6, 7.82], [-1.9, 1.9, 7.82], [1.89, 7.6, 8.97], [-3.8, 1.9, 11.56], [0.0, 7.59, 12.71], [-1.9, 1.9, 12.71], [1.9, 7.59, 13.86], [-3.8, 1.9, 16.33], [0.0, 7.59, 17.48], [-1.9, 1.9, 17.48], [1.9, 7.59, 18.63], [-3.8, 1.9, 21.1], [0.0, 7.59, 22.25], [-1.9, 1.9, 22.25], [1.9, 7.59, 23.41], [-3.8, 1.9, 25.91], [0.0, 7.6, 27.09], [-1.89, 1.91, 27.05], [1.91, 7.6, 28.22], [-5.75, 9.63, 54.83], [-7.37, 3.31, 52.78], [3.39, 7.09, 52.81], [-7.77, 8.35, 51.18], [-9.63, 4.58, 51.17], [-5.59, 9.62, 49.55], [1.37, 5.83, 49.55], [3.46, 7.09, 47.21], [-7.3, 3.3, 47.21], [-9.64, 4.56, 44.87], [-7.75, 8.36, 44.87], [1.35, 5.83, 43.23], [-5.61, 9.63, 43.23], [3.48, 7.09, 41.6], [-7.27, 3.3, 41.6], [-7.72, 8.36, 39.26], [-9.62, 4.56, 39.26], [-5.52, 9.63, 36.93], [1.42, 5.83, 36.93], [-7.15, 3.31, 35.29], [-7.81, 10.89, 35.29], [-7.51, 8.36, 33.69], [-9.42, 4.57, 33.66], [-5.33, 9.62, 31.64], [-0.69, 2.04, 54.83], [1.49, 3.31, 52.78], [-2.94, 3.3, 52.81], [1.09, 8.35, 51.18], [-0.77, 4.58, 51.17], [-0.52, 2.03, 49.55], [-4.95, 2.03, 49.55], [-2.87, 3.3, 47.21], [1.56, 3.3, 47.21], [-0.78, 4.56, 44.87], [1.11, 8.36, 44.87], [-4.98, 2.03, 43.23], [-0.55, 2.03, 43.23], [-2.84, 3.3, 41.6], [1.59, 3.3, 41.6], [1.14, 8.36, 39.26], [-0.76, 4.56, 39.26], [-0.45, 2.04, 36.93], [-4.91, 2.03, 36.93], [-9.68, 7.11, 35.28], [-2.74, 3.29, 35.29], [1.35, 8.37, 33.68], [-0.57, 4.57, 33.64], [-0.27, 2.02, 31.59], [-3.22, 5.84, 54.83], [-1.04, 7.11, 52.78], [-5.47, 7.09, 52.81], [-5.23, 4.55, 51.18], [-3.3, 8.37, 51.17], [-3.06, 5.83, 49.55], [-7.49, 5.83, 49.55], [-5.4, 7.09, 47.21], [-0.97, 7.09, 47.21], [-3.32, 8.36, 44.87], [-5.21, 4.56, 44.87], [-7.51, 5.83, 43.23], [-3.08, 5.83, 43.23], [-5.38, 7.09, 41.6], [-0.95, 7.09, 41.6], [-5.19, 4.56, 39.26], [-3.29, 8.36, 39.26], [-2.98, 5.84, 36.93], [-7.45, 5.83, 36.93], [-0.81, 7.11, 35.27], [-5.28, 7.09, 35.3], [-4.99, 4.56, 33.7], [-3.09, 8.36, 33.66], [-2.86, 5.8, 31.62]], "largest_force_eV_per_A": 0.013}, "notes_on_the_results": {"warnings": ["r²SCAN all but closes SnO's gap, so its edges are less sure.", "RbLaSe₂'s bare levels, and so the dipole, are those of its partly filled plane, and may be far from a real surface's. So may the line-up, where the crystals hardly bond.", "In r²SCAN's narrower gaps the two crystals' bands overlap, so charge that passes between them may make the offsets too small."]}, "run_times": ["structure search with the learned potential PET-MAD and D3 (212 atoms): 468 s on 16 vCPUs (AMD EPYC).", "r²SCAN+rVV10 potentials and edges of a bulk crystal in our DFT code, 2 runs (4 atoms): 5 to 7 s each on 16 vCPUs (AMD EPYC, Intel Xeon).", "HSE06 band edges of a bulk crystal in our DFT code, 2 runs (4 atoms): 8 to 10 s each on 16 vCPUs (AMD EPYC).", "r²SCAN+rVV10 relaxation of a slab in our DFT code, 3 runs (72 to 212 atoms): 143 to 1,372 s each on 16 vCPUs (Intel Xeon).", "r²SCAN+rVV10 single point of a slab in our DFT code (212 atoms): 298 s on 60 vCPUs (Intel Xeon).", "r²SCAN+rVV10 single point of a slab in our DFT code, 2 runs (72 to 140 atoms): 76 to 179 s each on 16 vCPUs (AMD EPYC, Intel Xeon)."]}